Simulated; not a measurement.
{"property": "nucleation of a metal on a surface: a small cluster, flat against heaped", "metal": "Pt", "atoms": 5, "substrate": "monolayer MoS₂", "series": ["Pt clusters on monolayer MoS₂, by the number of atoms", "Clusters of 5 atoms on monolayer MoS₂, by the metal", "Clusters of 5 Pt atoms, by the substrate"], "slab": "It's one free-standing layer. Its cell has 48 atoms.", "method": "Plane-wave PAW DFT, with a dipole correction, a 2×2 k-mesh and 0.03 eV of Gaussian smearing, from which the energies are extrapolated to none. r²SCAN+rVV10 (cutoff 570 eV) chose the structures. PBEsol (420 eV) and rev-vdW-DF2 (420 eV) relaxed those again wherever they give a value, with no wider search. Each of these has its own lattice constant. In the DFT code each final energy had a search for lower electronic states with collinear spins, which doesn't try every magnetic order. There is no spin–orbit, zero-point or thermal term, and no vibrations were calculated. The free atom is in each method's lowest state, which needn't be the real atom's.", "search": "The learned potentials PET-MAD-S v1.6.0 and PET-OMat-S v1.0.0 (with D3) and a third one relaxed 470 random, grown and altered starts, and any that split or came within 4.3 Å of its periodic image was dropped. r²SCAN+rVV10 at 450 eV on a 1×1 k-mesh shifted off Γ began to relax 22 of their low structures, and went on with 7, of which 2 had the full settings. A potential also chose some of the relaxations' steps, but every structure here ends on DFT's own forces (at most 0.06 eV/Å, or 0.08 in the other relaxed methods).", "definitions": "A cluster is heaped if an atom sits on top of others, or stands over 1.2 Å above one and clearly further from the slab, so an upright one counts. Any other is called flat, and can be tilted, puckered or even three-dimensional. Either may be a saddle. One under which a bond of the slab has parted counts apart, as reacted. Reactions, alloying and defects weren't searched for. But for their difference, the energies are of the lower of flat and heaped, and a positive binding is a gain.", "known_errors": "This method missed our own marks against measurements. In r²SCAN+rVV10, dimers' binding on metals had a median error of 47% (0.09 eV; always guessing the measured median gives 34%), too strong in 6 of 14, with the right sign in 10 of 11 changes over 0.1 eV. Lone atoms' binding, nearly all on metals, had a median error of 26% (0.53 eV; always guessing the measured median gives 15%), too strong in 21 of 26, with the right sign in 48 of 62 changes over 0.1 eV. Whether the flat cluster of six is the lower gave the observed wetting in 50 of 59 pairs, and wrongly said 'wets' in 9 and 'does not wet' in 0, while guessing that metals alone are wetted gets 50. No nitride, silica or passivated face was among these. A search of twice the effort from another seed, on 25 random pairs of this sort, ended over 0.1 eV lower for 8 of 129 structures and as much higher for 1 (by at most 1.2 eV, or 11% of that one's binding against free atoms). It found 6 forms that the first hadn't, and missed 3. With a denser mesh (and a metal one layer thicker) or a wider sheet, the binding per atom of 12 clusters of four against free atoms moved by at most 0.09 eV (2%). Heaped less flat moved by at most 0.11 eV (10% of its mean size), but for one case whose new search missed the lowest heap, by 2.0 eV.", "doubts": ["Some of these results are doubtful; see the notes after them."], "energies_eV": {"heaped less flat, for the whole cluster (positive if flat is lower)": {"r²SCAN+rVV10": -1.24, "PBEsol": -1.16, "rev-vdW-DF2": -1.18}, "binding per atom, against lone adatoms": {"r²SCAN+rVV10": 0.97, "PBEsol": 0.78, "rev-vdW-DF2": 0.92}, "binding of the last atom, against a lone adatom": {"r²SCAN+rVV10": 1.16, "PBEsol": 1.08, "rev-vdW-DF2": 1.17}, "energy per atom over the bulk metal": {"r²SCAN+rVV10": 2.04, "PBEsol": 2.02, "rev-vdW-DF2": 1.9}, "binding per atom, against free atoms": {"r²SCAN+rVV10": 4.07, "PBEsol": 4.39, "rev-vdW-DF2": 4.0}, "binding against two clusters, of 3 and 2 atoms": {"r²SCAN+rVV10": 2.86, "PBEsol": 2.45, "rev-vdW-DF2": 2.7}}, "agreement_on_the_sign": {"heaped less flat, for the whole cluster (positive if flat is lower)": "all 3 methods agree", "binding per atom, against lone adatoms": "all 3 methods agree"}, "structures_in_r²SCAN+rVV10": {"surface_cell_ang": [[12.69, 0.0], [6.34, 10.99]], "flat": {"shape": "planar", "raised_atoms": 0, "distances_between_neighbours_ang": [2.54, 2.58, 2.58, 2.6, 2.6, 2.7, 2.7], "each_atom's_nearest_in_the_slab_ang": ["S 2.17", "S 2.25", "S 2.19", "S 2.17", "S 2.19"], "heights_over_the_clean_slab's_highest_atom_but_H_ang": [2.12, 2.21, 2.12, 2.12, 2.12], "largest_move_of_a_slab_atom_but_H_ang": 0.07, "bader_charge_e": -0.03, "atoms'_Hirshfeld_moments_muB": [0.1, 0.4, 0.3, 0.1, 0.3], "moment_of_the_cell_muB": 2.0, "highest_filled_and_lowest_empty_level_on_the_mesh_from_the_vacuum_eV": [-5.29, -4.9], "binding_within_the_cluster_lifted_off_and_frozen_eV": 14.36, "binding_of_that_frozen_cluster_to_the_slab_eV": 4.76, "distance_to_its_periodic_image_ang": 7.5, "atoms_from_its_middle_ang": ["Pt 1.82 0.41 -0.02", "Pt -0.88 0.51 0.07", "Pt 0.57 2.67 -0.02", "Pt 0.54 -1.78 -0.02", "Pt -2.04 -1.82 -0.02"], "nearest_slab_atoms_ang": ["S 2.31 0.53 -2.13", "S 0.70 -2.26 -2.13", "S -2.54 -2.22 -2.11", "S 0.65 3.31 -2.11", "S -0.98 0.57 -2.18"]}, "heaped": {"shape": "three-dimensional", "raised_atoms": 1, "distances_between_neighbours_ang": [2.55, 2.56, 2.56, 2.6, 2.61, 2.62, 2.62, 2.77], "each_atom's_nearest_in_the_slab_ang": ["S 2.18", "S 2.16", "S 2.20", "S 4.60", "S 2.18"], "heights_over_the_clean_slab's_highest_atom_but_H_ang": [2.14, 2.08, 2.17, 4.2, 2.14], "largest_move_of_a_slab_atom_but_H_ang": 0.07, "bader_charge_e": 0.01, "atoms'_Hirshfeld_moments_muB": [0.4, 0.4, 0.5, 0.1, 0.4], "moment_of_the_cell_muB": 2.0, "highest_filled_and_lowest_empty_level_on_the_mesh_from_the_vacuum_eV": [-4.93, -4.49], "binding_within_the_cluster_lifted_off_and_frozen_eV": 14.66, "binding_of_that_frozen_cluster_to_the_slab_eV": 5.7, "distance_to_its_periodic_image_ang": 9.1, "atoms_from_its_middle_ang": ["Pt 0.81 1.13 -0.40", "Pt 2.03 -1.18 -0.47", "Pt -1.80 1.04 -0.38", "Pt -0.46 0.27 1.65", "Pt -0.58 -1.26 -0.40"], "nearest_slab_atoms_ang": ["S 2.65 -1.53 -2.51", "S 1.08 1.29 -2.56", "S -0.58 -1.58 -2.56", "S -2.17 1.25 -2.53"]}}, "lone_adatom": {"binding_against_the_free_atom_eV": {"r²SCAN+rVV10": 3.11, "PBEsol": 3.61, "rev-vdW-DF2": 3.08}, "in_r²SCAN+rVV10": {"each_atom's_nearest_in_the_slab_ang": ["S 2.28, S 2.28, S 2.28"], "heights_over_the_clean_slab's_highest_atom_but_H_ang": [1.21], "largest_move_of_a_slab_atom_but_H_ang": 0.17, "bader_charge_e": 0.09, "atoms'_Hirshfeld_moments_muB": [0.0], "moment_of_the_cell_muB": 0.0, "highest_filled_and_lowest_empty_level_on_the_mesh_from_the_vacuum_eV": [-5.75, -4.12]}}, "free_atom's_unpaired_electrons": {"r²SCAN+rVV10": 2.0, "PBEsol": 2.0, "rev-vdW-DF2": 2.0, "HSE06+D3(BJ)": 2.0}, "bulk_metal_cohesive_energy_eV": {"r²SCAN+rVV10": 6.11, "PBEsol": 6.41, "rev-vdW-DF2": 5.9}, "clean_slab_in_r²SCAN+rVV10": {"band_edges_from_the_vacuum_on_a_3x3_mesh_through_Gamma_eV": [-6.16, -4.39]}, "other_runs": "Those of the lone adatom, the clean slab and the other references are in this pair's record of two atoms, and each smaller cluster's in its own.", "notes_on_the_results": {"doubts": ["The program questioned the state or energy of the free atom in PBEsol (fractionally_occupied_shell) and the free atom in rev-vdW-DF2 (fractionally_occupied_shell)."]}, "run_times": ["relaxations with a learned potential, and not DFT, 5 runs (53 atoms): 1 to 17 s each on one shared H100.", "search for a cluster's structures on the learned potential PET-MAD-S v1.6.0 (53 atoms): 253 s on 8 vCPUs (AMD EPYC).", "search for a cluster's structures on the learned potential PET-OMat-S v1.0.0 (53 atoms): 184 s on 8 vCPUs (AMD EPYC).", "r²SCAN+rVV10 points of a first look at a cluster, in the DFT code, 13 runs (53 atoms): 53 to 142 s each on 8 vCPUs (AMD EPYC, Intel Xeon).", "r²SCAN+rVV10 points of a first look at a cluster (first steps chosen on PET-MAD-S v1.6.0, corrected to them), in the DFT code, 3 runs (53 atoms): 110 to 161 s each on 8 vCPUs (AMD EPYC, Intel Xeon).", "r²SCAN+rVV10 points of a first look at a cluster (first steps chosen on PET-OMat-S v1.0.0, corrected to them), in the DFT code, 6 runs (53 atoms): 65 to 227 s each on 8 vCPUs (AMD EPYC, Intel Xeon).", "r²SCAN+rVV10 points that relax a cluster, in the DFT code, 2 runs (53 atoms): 52 to 185 s each on 8 vCPUs (AMD EPYC).", "r²SCAN+rVV10 points that relax a cluster (first steps chosen on PET-MAD-S v1.6.0, corrected to them), in the DFT code, 2 runs (53 atoms): 43 to 97 s each on 8 vCPUs (AMD EPYC).", "r²SCAN+rVV10 points that relax a cluster (first steps chosen on PET-OMat-S v1.0.0, corrected to them), in the DFT code, 3 runs (53 atoms): 117 to 311 s each on 8 vCPUs (AMD EPYC).", "r²SCAN+rVV10 points that relax a cluster, with the search for lower states (first steps chosen on PET-MAD-S v1.6.0, corrected to them), in the DFT code (53 atoms): 685 s on 16 vCPUs (Intel Xeon).", "r²SCAN+rVV10 points that relax a cluster, with the search for lower states (first steps chosen on PET-OMat-S v1.0.0, corrected to them), in the DFT code (53 atoms): 348 s on 16 vCPUs (AMD EPYC).", "PBEsol points that relax a cluster, with the search for lower states (first steps chosen on PET-MAD-S v1.6.0, corrected to them), in the DFT code (53 atoms): 261 s on 16 vCPUs (Intel Xeon).", "rev-vdW-DF2 points that relax a cluster, with the search for lower states (first steps chosen on PET-MAD-S v1.6.0, corrected to them), in the DFT code (53 atoms): 213 s on 16 vCPUs (AMD EPYC).", "r²SCAN+rVV10 single points of a cluster lifted off its slab, with the search for lower states, in the DFT code, 2 runs (5 atoms): 316 to 320 s each on 8 vCPUs (AMD EPYC).", "PBEsol points that relax a cluster, with the search for lower states (first steps chosen on PET-OMat-S v1.0.0, corrected to them), in the DFT code (53 atoms): 247 s on 16 vCPUs (Intel Xeon).", "rev-vdW-DF2 points that relax a cluster, with the search for lower states (first steps chosen on PET-OMat-S v1.0.0, corrected to them), in the DFT code (53 atoms): 311 s on 16 vCPUs (Intel Xeon)."]}